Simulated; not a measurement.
{"series": "Single impacts of an atom at 25 eV on bare Cu(111), along the normal, aimed at point 1 of an evenly scattered sequence", "what_changes": "the projectile", "about": "These values are gathered from the members' own records, and the series may have further members that aren't given here. A pair of members is compared in the methods that have both. The methods disagree on it if two put it in opposite orders, each by more than any stated margin, and it's otherwise too close to tell if one is within that margin. Signs are counted likewise. A percentage is null where the mean size is within the margin. Agreement between methods doesn't show that they're right.", "quantities": [{"quantity": "the share of its energy that the projectile takes away, in %", "methods_and_checks": [{"for": ["H", "O", "F", "Cl"], "about": "Each value is from one trajectory of a neutral atom into a slab at rest, by Born–Oppenheimer dynamics in VASP in the functional that is named. It hasn't been checked against measurements. The periodic cells are small, which can change what leaves and the damage. Such cells were tested against much larger ones with Ar, on a learned potential. Where either cell lost an atom off its top, both lost as many in about 70%. The counts of broken bonds differed by 28% of their mean. Bonds are judged by distance."}, {"for": ["Ne", "Ar", "Kr", "Xe"], "about": "Each value is from one trajectory of a neutral atom into a slab at rest, by Born–Oppenheimer dynamics in VASP in the functional that is named. In r²SCAN this method passed our check against measured scattering and trapping of noble gases on Pt and W, which doesn't test damage or sputtering. The periodic cells are small, which can change what leaves and the damage. Such cells were tested against much larger ones with Ar, on a learned potential. Where either cell lost an atom off its top, both lost as many in about 70%. The counts of broken bonds differed by 28% of their mean. Bonds are judged by distance."}], "members": [{"member": "H", "note": "In r²SCAN: The H goes right through the slab, and keeps 22.83 eV (91.3% of its energy). Nothing else leaves within 91 fs. No bond is left broken or new. The share leaves out the H's loss to the metal's electrons, which may well be the larger. Its own record lists a doubt."}, {"member": "O", "note": "In r²SCAN: The O is reflected, and keeps 9.70 eV (38.8% of its energy). Nothing else leaves within 526 fs. No bond is left broken or new. Its own record lists a doubt.", "r²SCAN": 38.8}, {"member": "F", "note": "In r²SCAN: The F is reflected, and keeps 7.26 eV (29.0% of its energy). Nothing else leaves within 524 fs. No bond is left broken or new.", "r²SCAN": 29.0, "PBEsol": 25.2, "RPBE": 28.0}, {"member": "Ne", "note": "In r²SCAN: The Ne is reflected, and keeps 9.41 eV (37.6% of its energy). Nothing else leaves within 533 fs. No bond is left broken or new. Its own record lists a doubt.", "r²SCAN": 37.6}, {"member": "Cl", "note": "In r²SCAN: The Cl is reflected, but skims along the surface with 2.96 eV, and its motion along the normal is 0.22 eV short of getting away. It was taken out before it met the surface again, so its fate is open. Nothing else leaves within 530 fs. No bond is left broken or new. Its own record lists a doubt."}, {"member": "Ar", "note": "In r²SCAN: The Ar is reflected, and keeps 5.26 eV (21.0% of its energy). Nothing else leaves within 542 fs. No bond is left broken or new.", "r²SCAN": 21.0}, {"member": "Kr", "note": "In r²SCAN: The Kr is reflected, and keeps 1.29 eV (5.2% of its energy). Nothing else leaves within 433 fs. No bond is left broken or new.", "r²SCAN": 5.2}, {"member": "Xe", "note": "In r²SCAN: The Xe is reflected, and keeps 3.25 eV (13.0% of its energy). Nothing else leaves within 556 fs. No bond is left broken or new. Its own record lists a doubt.", "r²SCAN": 13.0}]}, {"quantity": "the projectile's greatest depth beneath the host's highest atom, in Å", "methods_and_checks": [{"for": ["H", "O", "F", "Cl"], "about": "Each value is from one trajectory of a neutral atom into a slab at rest, by Born–Oppenheimer dynamics in VASP in the functional that is named. It hasn't been checked against measurements."}, {"for": ["Ne", "Ar", "Kr", "Xe"], "about": "Each value is from one trajectory of a neutral atom into a slab at rest, by Born–Oppenheimer dynamics in VASP in the functional that is named. In r²SCAN this method passed our check against measured scattering and trapping of noble gases on Pt and W, which doesn't test damage or sputtering."}], "members": [{"member": "H", "note": "It goes right through the slab. Its own record lists a doubt."}, {"member": "O", "note": "Its own record lists a doubt.", "r²SCAN": -0.48}, {"member": "F", "r²SCAN": -0.52, "PBEsol": -0.48, "RPBE": -0.52}, {"member": "Ne", "note": "Its own record lists a doubt.", "r²SCAN": -0.65}, {"member": "Cl", "note": "Its own record lists a doubt.", "r²SCAN": -0.82}, {"member": "Ar", "r²SCAN": -0.9}, {"member": "Kr", "r²SCAN": -0.74}, {"member": "Xe", "note": "Its own record lists a doubt.", "r²SCAN": -0.43}]}, {"quantity": "the greatest kinetic energy of any of the slab's atoms, in eV", "methods_and_checks": [{"for": ["H", "O", "F", "Cl"], "about": "Each value is from one trajectory of a neutral atom into a slab at rest, by Born–Oppenheimer dynamics in VASP in the functional that is named. It hasn't been checked against measurements."}, {"for": ["Ne", "Ar", "Kr", "Xe"], "about": "Each value is from one trajectory of a neutral atom into a slab at rest, by Born–Oppenheimer dynamics in VASP in the functional that is named. In r²SCAN this method passed our check against measured scattering and trapping of noble gases on Pt and W, which doesn't test damage or sputtering."}], "members": [{"member": "H", "note": "Its own record lists a doubt.", "r²SCAN": 0.41}, {"member": "O", "note": "Its own record lists a doubt.", "r²SCAN": 8.48}, {"member": "F", "r²SCAN": 10.11, "PBEsol": 9.98, "RPBE": 10.07}, {"member": "Ne", "note": "Its own record lists a doubt.", "r²SCAN": 9.31}, {"member": "Cl", "note": "Its own record lists a doubt.", "r²SCAN": 14.74}, {"member": "Ar", "r²SCAN": 12.65}, {"member": "Kr", "r²SCAN": 12.71}, {"member": "Xe", "note": "Its own record lists a doubt.", "r²SCAN": 11.0}]}, {"quantity": "the potential energy at the step with the greatest force on the projectile, in eV", "methods_and_checks": ["Single points in VASP on structures from one r²SCAN trajectory for each member, counted from the slab at rest and the projectile far away. All the methods share those structures, and what an impact leaves is partly chance, so their agreement doesn't make a jump between members a trend. No such energy has been checked against a measurement."], "members": [{"member": "H", "note": "Its own record lists a doubt.", "r²SCAN": 10.06, "r²SCAN+rVV10": 10.03, "PBEsol": 9.95, "RPBE": 10.53}, {"member": "O", "note": "Its own record lists a doubt.", "r²SCAN": 10.3, "r²SCAN+rVV10": 10.19, "PBEsol": 9.36, "RPBE": 11.03}, {"member": "F", "r²SCAN": 11.19, "r²SCAN+rVV10": 11.08, "PBEsol": 10.47, "RPBE": 12.06}, {"member": "Ne", "note": "Its own record lists a doubt.", "r²SCAN": 14.89, "r²SCAN+rVV10": 14.77, "PBEsol": 14.47, "RPBE": 15.87}, {"member": "Cl", "note": "Its own record lists a doubt.", "r²SCAN": 10.86, "r²SCAN+rVV10": 10.65, "PBEsol": 10.21, "RPBE": 11.95}, {"member": "Ar", "r²SCAN": 13.87, "r²SCAN+rVV10": 13.66, "PBEsol": 13.22, "RPBE": 14.94}, {"member": "Kr", "r²SCAN": 11.1, "r²SCAN+rVV10": 10.84, "PBEsol": 10.46, "RPBE": 12.23}, {"member": "Xe", "note": "Its own record lists a doubt.", "r²SCAN": 9.14, "r²SCAN+rVV10": 8.8, "PBEsol": 8.43, "RPBE": 10.29}], "agreement": {"margin": 0.2, "all methods": {"on_each_member's_sign": {"agree": 8, "disagree": 0}, "on_each_pair's_order": {"agree": 24, "disagree": 1, "too_close_to_tell": 3}}, "r²SCAN+rVV10 against r²SCAN": {"on_each_member's_sign": {"agree": 8, "disagree": 0}, "on_each_pair's_order": {"agree": 25, "disagree": 0, "too_close_to_tell": 3}, "mean_difference": -0.174, "mean_absolute_difference_as_percent_of_the_mean_size": 1.5, "mean_absolute_difference_in_changes_between_members_as_percent_of_their_mean_size": 5.3}, "PBEsol against r²SCAN": {"on_each_member's_sign": {"agree": 8, "disagree": 0}, "on_each_pair's_order": {"agree": 26, "disagree": 1, "too_close_to_tell": 1}, "mean_difference": -0.605, "mean_absolute_difference_as_percent_of_the_mean_size": 5.3, "mean_absolute_difference_in_changes_between_members_as_percent_of_their_mean_size": 12.1}, "RPBE against r²SCAN": {"on_each_member's_sign": {"agree": 8, "disagree": 0}, "on_each_pair's_order": {"agree": 26, "disagree": 0, "too_close_to_tell": 2}, "mean_difference": 0.936, "mean_absolute_difference_as_percent_of_the_mean_size": 8.2, "mean_absolute_difference_in_changes_between_members_as_percent_of_their_mean_size": 12.1}}}]}